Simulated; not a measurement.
{"formula": "La3IrPt2Ga3", "space_group": "P-62m", "property": "Bader charges", "method": {"name": "r²SCAN, with Bader's analysis of the density", "program": "our DFT code", "known_error": "In our tests on over 100 crystals, our DFT code's and VASP's mean charges of an element differed by 0.01 e in the median, and by about 0.3 e at most, in perchlorates, where our DFT code's match a calculation with all the electrons."}, "notes": ["A Bader charge is not an oxidation state: in a salt it's usually smaller, and in an alloy it also counts how the atoms share the space.", "Our own script averages the atoms' charges, and gives any maximum of the density on a bond between two like atoms of a non-metal or metalloid to those atoms.", "Electrons between the atoms, as in an electride, count as an atom's unless the density has a maximum there.", "The values leave out spin–orbit coupling."], "structure": {"cell": {"a": 7.295, "c": 4.205}, "sites": [["La", "3f", 0.4139, 0, 0], ["Ir", "1a", 0, 0, 0], ["Pt", "2d", "1/3", "2/3", 0.5], ["Ga", "3g", 0.7769, 0, 0.5]], "relaxed_in": "r²SCAN", "starting_structure": "a guess, made by putting other elements into another crystal's structure, and relaxing or resizing it with learned potentials"}, "values": {"mean_charges_e": {"La": 1.49, "Ir": -1.57, "Pt": -1.53, "Ga": 0.05}, "mean_basin_volumes_Å3": {"La": 20.9, "Ir": 24.7, "Pt": 26.9, "Ga": 17.5}}, "ground_state": {"method": "r²SCAN", "program": "our DFT code", "energy_above_hull_meV_per_atom": 0, "magnetic_order": "none"}, "run_times": {"this_property": ["Our DFT code, r²SCAN single point with Bader charges (9 atoms, 588 k-points): 47 s on 4 vCPUs (AMD EPYC)."]}}